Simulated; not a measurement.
{"formula": "Fr2Tl2Pb", "space_group": "C2/c", "property": "plasma frequency and Fermi velocity", "method": {"name": "r²SCAN", "program": "The DFT code and BoltzTraP2 26.3.1", "known_error": "In our tests on 28 metals, its plasma frequencies missed the measured ones by 13% in the median and were mostly too high, most of all in the magnets Fe and FeSn, at 1.7 and 2.6 times the measured."}, "notes": ["BoltzTraP2 interpolated the bands from 928 irreducible k-points. The sums over the Fermi surface are at 300 K, without spin–orbit coupling. The plasma frequency is Drude's, unscreened. All electrons are taken to have one mean free path λ, which isn't calculated. Correlations that make electrons heavier are left out.", "The remaining notes are on the crystal's structure and ground state.", "Nearly all the compounds of Fr from which the hull is built are copies of like elements' compounds, so a missing competing phase is likelier than usual."], "caution": "Some of these results are doubtful; see the notes after them.", "values": {"plasma_frequency_eV": 2.11, "rms_fermi_velocity_1e5_m_per_s": 5.89, "resistivity_times_mean_free_path_1e-16_ohm_m2": 71.0, "lowest_plasma_frequency_eV": 0.89, "highest_plasma_frequency_eV": 3.42, "resistivity_times_mean_free_path_along_best_axis_1e-16_ohm_m2": 29.7, "resistivity_times_mean_free_path_along_worst_axis_1e-16_ohm_m2": 267}, "structure": {"cell": {"a": 13.334, "b": 8.612, "c": 8.775, "beta": 109.24}, "sites": [["Fr", "8f", 0.177, 0.0555, 0.1548], ["Tl", "8f", 0.0644, 0.3692, 0.4374], ["Pb", "4e", 0, 0.6925, 0.25]], "relaxed_in": "r²SCAN", "starting_structure": "a guess, made by putting other elements into another crystal's structure, with its cell estimated from like compounds, by learned potentials and a fit to DFT's volumes"}, "ground_state": {"method": "r²SCAN", "program": "dft", "energy_above_hull_meV_per_atom": 30, "magnetic_order": "none"}, "notes_on_the_results": {"notes": ["The plasma frequency is 3.42 eV at 2° from c, 0.94 along b and 0.89 at 2° from the normal to the bc plane, with a root mean square of 2.11. On their own k-mesh, these sums have 0.23 states per eV and atom at the Fermi level.", "The resistivity times λ is 29.7 × 10⁻¹⁶ Ω m² at 4° from c, 207 along b and 267 at 4° from the normal to the bc plane, with a harmonic mean of 71.0.", "Its free electrons move almost only along one direction. Such a metal often opens a gap by a Peierls distortion, which needs a larger cell or less symmetry than the relaxation allows."]}, "run_times": {"this_property": ["r²SCAN single point with band energies, 7 runs (10 atoms, 100 k-points): from 17 s (bands at 55 k-points) to 4.0 min (bands at 928 k-points) on 16 vCPUs (Intel Xeon), summing to 11 min.", "BoltzTraP2, band interpolation and Boltzmann transport, 4 runs (10 atoms, 5 bands): from 3 s (55 irreducible k-points) to 5 s (928 irreducible k-points) on 4 vCPUs (AMD EPYC), summing to 14 s.", "Together these used 2.9 vCPU-hours."]}}